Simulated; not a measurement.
{"material": "P-4m2 InGaAs₂(100) [zincblende (110)] on R-3m Ba₂NF(10-14)", "family": "junctions of semiconductors and insulators", "design": {"substrate": "Ba2NF", "film": "InGaAs2", "fit": 1}, "method": "One abrupt interface between two stoichiometric slabs in vacuum, at 0 K, with the film strained to the substrate. Indices are on the axes of each space group's standard setting. Each crystal was relaxed beforehand in r²SCAN+rVV10 in VASP. The learned potential PET-MAD ranked its faces and endings, and with D3 chose the arrangement, and but for magnetic metals and some other magnets set the film's thinning and inner displacements and each slab's far face, which DFT holds as they are. r²SCAN+rVV10 in our DFT code (PAW, 480 eV, dipole correction) relaxed up to 6 Å on each side of the interface, and the same atoms of each slab alone, for up to three pairs of endings. The values are those of the pair with the highest work of separation less the cost of its two cuts, which is the potential's less what the bare slabs gain in DFT. Band edges are those of the unstrained bulk crystals in HSE06, plus any spin–orbit shift from r²SCAN in VASP, lined up by the atoms' potentials in each slab's middle, and followed to the interface along any field there.", "check_against_measurements": {"summary": "The valence offsets were compared with published measurements on 103 pairs, whatever face was measured, and the conduction offsets on 40, many of them derived from measured gaps. They were 0.91 and 0.93 eV off (root mean square). Half of the valence offsets were within 0.38 eV, but 19 missed by over 1 eV, and the worst by 3.9 eV. Sorted afterwards, those with a face that is said to be made neutral by a partly filled plane, or with a warning of a field, did no better than predicting no change, and those with a gap of over 6 eV were about 1.2 eV off. The work and the dipole are unchecked. About a fifth of the library was added after this comparison: most of its magnets, ordered alloys and semimetals, every crystal of over 24 atoms, and those with Pr, Nd or a noble gas.", "properties": {"valence offset": {"bar": "missed, with a mean error in a change of 0.92 eV, against a bar of 0.35 and 1.76 for predicting no change", "least_change_taken_as_resolved": "0.95 eV"}, "conduction offset": {"bar": "missed, with a mean error in a change of 0.70 eV, against a bar of 0.35 and 1.42 for predicting no change", "least_change_taken_as_resolved": "0.95 eV"}}}, "known_limit": "Our DFT code often warns that a k-mesh, which is shifted off Γ, lacks the crystal's symmetry. For 107 bulk crystals with that warning, the HSE06 gaps were within 0.1 eV of VASP's. Its effect on the slabs is untested.", "warnings": ["Under this face, InGaAs₂'s ordered cell has planes with unlike shares of In and Ga, where a random alloy's are alike. So its bare levels and the values belong to this ordering and ending, and needn't be the alloy's.", "InGaAs₂ is a small ordered cell, which stands for a crystal whose mixed atoms are usually disordered. Its gap and band edges may differ from a random one's by a few tenths of an eV.", "Nothing tests how far the two crystals would react in time, or whether this interface could be grown. Other faces, endings or oxygen contents can give very different values."], "substrate": {"formula": "Ba2NF", "space_group": "R-3m", "lattice_lengths_A": [3.977, 3.977, 19.709], "face": "(10-14)", "cells_in_the_ending": 1, "outer_planes_before_relaxing": "Ba₂NF, Ba₂NF at 2.9 Å", "on_the_relaxed_bare_face": "each element's outermost atom lies at a depth of 0.0 Å for Ba, 0.2 Å for F and 0.3 Å for N", "hse06_gap_eV": 1.84, "r2scan_rvv10_gap_without_spin_orbit_coupling_eV": 1.1, "spin_orbit_coupling_included": true, "bare_ionisation_energy_eV": 2.83, "bare_electron_affinity_eV": 0.99}, "film": {"formula": "InGaAs2", "space_group": "P-4m2", "lattice_lengths_A": [4.129, 4.129, 5.929], "face": "(100)", "cells_in_the_ending": 1, "outer_planes_before_relaxing": "InAs, GaAs at 2.1 Å", "on_the_relaxed_bare_face": "each element's outermost atom lies at a depth of 0.0 Å for As, 0.6 Å for In and 2.2 Å for Ga", "note": "The lattice lengths are the unstrained crystal's, and the bare levels the strained film's.", "hse06_gap_eV": 0.56, "r2scan_rvv10_gap_without_spin_orbit_coupling_eV": 0.33, "spin_orbit_coupling_included": true, "bare_ionisation_energy_eV": 4.9, "bare_electron_affinity_eV": 4.34}, "fit": "4 cells of InGaAs₂(100) on 3 of Ba₂NF(10-14), with [010] along [20-2-1], in 95.6 Å² and 192 atoms; the film is strained by +0.6% and −2.9% in the plane and +0.5% along its normal", "values": {"valence_offset_eV": 0.46, "conduction_offset_eV": -0.82, "work_of_separation_J_per_m2": 0.84, "shortest_distance_across_A": 2.17, "interface_dipole_eV": 2.53, "alignment": "straddling (type I), with the lower conduction edge in InGaAs₂ and the higher valence edge in InGaAs₂"}, "standard_errors": {}, "definitions": {"valence_offset_eV": "The film's valence edge less the substrate's.", "conduction_offset_eV": "The film's conduction edge less the substrate's.", "work_of_separation_J_per_m2": "The energy to part the interface into two relaxed slabs, with the film still strained.", "shortest_distance_across_A": "The shortest distance between an atom of the substrate and one of the film.", "interface_dipole_eV": "How far joining raises the film's levels against the substrate's, from where a common vacuum level puts them."}, "search": ["the learned potential PET-MAD, with D3's dispersion, relaxed 32 placings of 2 pairs of endings, and has a work of separation of 0.87 J/m² for this one", "Ba₂NF ends, before relaxing and in one cell of its face, in Ba₂NF, Ba₂NF at 2.9 Å", "InGaAs₂ ends, before relaxing and in one cell of its face, in InAs, GaAs at 2.1 Å", "InGaAs₂'s indices are on its ordered cell's axes, and its (100) is the (110) face of its parent zincblende"], "other_endings": ["in the same DFT with InGaAs₂ ending in GaAs, InAs at 2.1 Å, which ranks 0.11 J/m² behind: valence offset −0.17 eV, conduction offset −1.45 eV, dipole +2.15 eV and work of separation 0.73 J/m², with a bare ionisation energy of 5.15 eV for InGaAs₂ and Ga–N nearest across (its joined cell's furthest atom, of Ga, moved 1.20 Å; less sure, for charge in r²SCAN's own bands)"], "bonding": "shortest distance across 2.17 Å (In–N, the film's atom first); contacts within 1.17 times their covalent radii and 0.7 Å of both atoms' shortest: In–N 2.1 per nm² at 2.17–2.18 Å, As–Ba 6.3 per nm² at 3.10–3.63 Å, In–Ba 1.0 per nm² at 4.13 Å", "structure": {"cell_A": [[0.0, 8.015, 0.0], [-11.93, 0.0, 0.0], [0.0, 0.0, 60.48]], "symbols": "Ba N F Ba Ba N F Ba Ba N F Ba Ba N F Ba Ba N F Ba Ba N F Ba Ba N F Ba Ba N F Ba Ba N F Ba Ba N F Ba Ba N F Ba Ba N F Ba Ba N F Ba Ba N F Ba Ba N F Ba Ba N F Ba Ba N F Ba Ba N F Ba Ba N F Ba Ba N F Ba Ba N F Ba Ba N F Ba Ba N F Ba Ba N F Ba Ga As In As Ga As In As Ga As In As Ga As In As Ga As In As Ga As In As Ga As In As Ga As In As Ga As In As Ga As In As Ga As In As Ga As In As Ga As In As Ga As In As Ga As In As Ga As In As Ga As In As Ga As In As Ga As In As Ga As In As Ga As In As Ga As In As Ga As In As Ga As In As", "substrate_atoms": 96, "positions_from_the_learned_potential_A": [[-7.95, 0.51, 7.2], [-5.96, 2.2, 7.55], [-5.95, 6.34, 7.39], [-3.98, 4.15, 7.43], [-5.97, 2.36, 10.1], [-3.98, 4.27, 10.12], [-3.97, 0.23, 10.0], [-5.97, 6.12, 10.22], [-7.95, 4.28, 12.92], [-5.97, 6.17, 13.0], [-5.97, 2.16, 13.0], [-3.98, 0.04, 13.08], [-5.97, 6.25, 15.74], [-3.98, 0.12, 15.82], [-3.98, 4.13, 15.82], [-5.97, 2.01, 15.9], [-7.95, 0.21, 18.56], [-5.97, 2.1, 18.64], [-5.97, 6.1, 18.64], [-3.98, 3.98, 18.72], [-5.97, 2.18, 21.39], [-3.98, 4.07, 21.47], [-3.98, 0.06, 21.47], [-5.97, 5.96, 21.55], [-7.93, 4.11, 24.18], [-6.01, 6.13, 24.5], [-6.0, 1.92, 24.49], [-3.83, 7.83, 24.75], [-5.99, 5.77, 27.2], [-8.26, 7.87, 27.7], [-7.97, 3.79, 26.93], [-6.11, 1.64, 27.31], [-3.97, 0.51, 7.2], [-1.98, 2.2, 7.55], [-1.98, 6.34, 7.39], [-0.01, 4.15, 7.43], [-1.99, 2.36, 10.1], [-0.0, 4.27, 10.12], [-11.93, 0.23, 10.0], [-1.99, 6.12, 10.22], [-3.98, 4.28, 12.92], [-1.99, 6.17, 13.0], [-1.99, 2.16, 13.0], [-0.0, 0.04, 13.08], [-1.99, 6.25, 15.74], [-0.0, 0.12, 15.82], [-0.0, 4.13, 15.82], [-1.99, 2.01, 15.9], [-3.98, 0.21, 18.56], [-1.99, 2.1, 18.64], [-1.99, 6.1, 18.64], [-0.0, 3.98, 18.72], [-1.99, 2.18, 21.39], [-0.0, 4.07, 21.47], [-0.0, 0.06, 21.47], [-1.99, 5.96, 21.55], [-3.93, 4.12, 24.27], [-2.02, 5.97, 24.24], [-2.05, 2.0, 24.22], [-0.09, 7.87, 24.32], [-1.67, 6.15, 27.46], [-3.84, 7.86, 27.54], [-4.25, 3.64, 26.9], [-1.81, 1.83, 27.73], [-11.93, 0.51, 7.2], [-9.94, 2.2, 7.55], [-9.93, 6.34, 7.39], [-7.96, 4.15, 7.43], [-9.95, 2.36, 10.1], [-7.95, 4.27, 10.12], [-7.95, 0.23, 10.0], [-9.94, 6.12, 10.22], [-11.93, 4.28, 12.92], [-9.94, 6.17, 13.0], [-9.94, 2.16, 13.0], [-7.95, 0.04, 13.08], [-9.94, 6.25, 15.74], [-7.95, 0.12, 15.82], [-7.95, 4.13, 15.82], [-9.94, 2.01, 15.9], [-11.93, 0.21, 18.56], [-9.94, 2.1, 18.64], [-9.94, 6.1, 18.64], [-7.95, 3.98, 18.72], [-9.94, 2.18, 21.39], [-7.95, 4.07, 21.47], [-7.95, 0.06, 21.47], [-9.94, 5.96, 21.55], [-0.06, 4.11, 24.18], [-9.84, 6.01, 24.3], [-9.88, 2.01, 24.34], [-7.95, 7.82, 24.38], [-9.97, 5.89, 26.99], [-0.24, 0.11, 26.8], [-0.11, 3.85, 26.86], [-10.15, 1.75, 27.08], [-6.85, 5.85, 52.48], [-7.97, 3.85, 53.28], [-9.4, 3.85, 51.03], [-5.09, 5.85, 50.82], [-6.47, 5.86, 48.77], [-7.88, 3.85, 48.85], [-9.43, 3.85, 46.73], [-5.1, 5.85, 46.73], [-6.45, 5.87, 44.66], [-7.85, 3.87, 44.66], [-9.43, 3.85, 42.58], [-5.1, 5.85, 42.58], [-6.45, 5.87, 40.51], [-7.85, 3.87, 40.51], [-9.43, 3.85, 38.43], [-5.1, 5.85, 38.44], [-6.45, 5.87, 36.36], [-7.85, 3.87, 36.36], [-9.51, 3.87, 34.35], [-5.03, 5.89, 34.37], [-6.47, 5.92, 32.43], [-7.83, 3.87, 32.35], [-9.77, 3.88, 30.68], [-5.38, 5.78, 30.29], [-0.88, 5.85, 52.48], [-2.0, 3.85, 53.28], [-3.43, 3.85, 51.03], [-11.05, 5.85, 50.82], [-0.51, 5.86, 48.77], [-1.92, 3.85, 48.85], [-3.46, 3.85, 46.73], [-11.07, 5.85, 46.73], [-0.49, 5.87, 44.66], [-1.88, 3.87, 44.66], [-3.46, 3.85, 42.58], [-11.07, 5.85, 42.58], [-0.49, 5.87, 40.51], [-1.88, 3.87, 40.51], [-3.46, 3.85, 38.43], [-11.07, 5.85, 38.44], [-0.49, 5.87, 36.36], [-1.88, 3.87, 36.36], [-3.39, 3.87, 34.26], [-11.1, 5.91, 34.28], [-0.4, 6.03, 32.13], [-1.64, 3.86, 32.19], [-3.76, 3.91, 30.81], [-11.02, 6.02, 30.04], [-6.85, 1.84, 52.48], [-7.97, 7.85, 53.28], [-9.4, 7.86, 51.03], [-5.09, 1.85, 50.82], [-6.47, 1.85, 48.77], [-7.88, 7.86, 48.85], [-9.43, 7.86, 46.73], [-5.1, 1.85, 46.73], [-6.45, 1.86, 44.66], [-7.85, 7.88, 44.66], [-9.43, 7.86, 42.58], [-5.1, 1.85, 42.58], [-6.45, 1.86, 40.51], [-7.85, 7.88, 40.51], [-9.43, 7.86, 38.43], [-5.1, 1.85, 38.44], [-6.45, 1.86, 36.36], [-7.85, 7.88, 36.36], [-9.42, 7.88, 34.26], [-5.03, 1.85, 34.35], [-6.46, 1.83, 32.4], [-7.87, 7.88, 32.15], [-8.99, 7.85, 29.73], [-5.3, 1.97, 30.29], [-0.88, 1.84, 52.48], [-2.0, 7.85, 53.28], [-3.43, 7.86, 51.03], [-11.05, 1.85, 50.82], [-0.51, 1.85, 48.77], [-1.92, 7.86, 48.85], [-3.46, 7.86, 46.73], [-11.07, 1.85, 46.73], [-0.49, 1.86, 44.66], [-1.88, 7.88, 44.66], [-3.46, 7.86, 42.58], [-11.07, 1.85, 42.58], [-0.49, 1.86, 40.51], [-1.88, 7.88, 40.51], [-3.46, 7.86, 38.43], [-11.07, 1.85, 38.44], [-0.49, 1.86, 36.36], [-1.88, 7.88, 36.36], [-3.35, 7.88, 34.16], [-11.1, 1.83, 34.29], [-0.41, 1.69, 32.15], [-2.01, 7.87, 31.86], [-3.97, 7.84, 29.72], [-11.0, 1.72, 30.1]], "relaxed_positions_A": [[-7.95, 0.51, 7.2], [-5.96, 2.2, 7.55], [-5.95, 6.34, 7.39], [-3.98, 4.15, 7.43], [-5.97, 2.36, 10.1], [-3.98, 4.27, 10.12], [-3.97, 0.23, 10.0], [-5.97, 6.12, 10.22], [-7.95, 4.28, 12.92], [-5.97, 6.17, 13.0], [-5.97, 2.16, 13.0], [-3.98, 0.04, 13.08], [-5.97, 6.25, 15.74], [-3.98, 0.12, 15.82], [-3.98, 4.13, 15.82], [-5.97, 2.01, 15.9], [-7.95, 0.21, 18.56], [-5.97, 2.1, 18.64], [-5.97, 6.1, 18.64], [-3.98, 3.98, 18.72], [-5.97, 2.18, 21.39], [-3.98, 4.07, 21.47], [-3.98, 0.06, 21.47], [-5.97, 5.96, 21.55], [-7.92, 4.09, 24.18], [-6.01, 6.14, 24.48], [-5.99, 1.93, 24.5], [-3.83, 7.85, 24.74], [-5.98, 5.79, 27.18], [-8.25, 7.9, 27.67], [-7.96, 3.8, 26.9], [-6.11, 1.66, 27.3], [-3.97, 0.51, 7.2], [-1.98, 2.2, 7.55], [-1.98, 6.34, 7.39], [-0.01, 4.15, 7.43], [-1.99, 2.36, 10.1], [-0.0, 4.27, 10.12], [-11.93, 0.23, 10.0], [-1.99, 6.12, 10.22], [-3.98, 4.28, 12.92], [-1.99, 6.17, 13.0], [-1.99, 2.16, 13.0], [0.0, 0.04, 13.08], [-1.99, 6.25, 15.74], [0.0, 0.12, 15.82], [0.0, 4.13, 15.82], [-1.99, 2.01, 15.9], [-3.98, 0.21, 18.56], [-1.99, 2.1, 18.64], [-1.99, 6.1, 18.64], [0.0, 3.98, 18.72], [-1.99, 2.18, 21.39], [0.0, 4.07, 21.47], [0.0, 0.06, 21.47], [-1.99, 5.96, 21.55], [-3.93, 4.12, 24.27], [-2.02, 5.97, 24.24], [-2.06, 2.01, 24.22], [-0.08, 7.9, 24.29], [-1.65, 6.16, 27.46], [-3.81, 7.88, 27.53], [-4.27, 3.65, 26.89], [-1.81, 1.85, 27.73], [-11.93, 0.51, 7.2], [-9.94, 2.2, 7.55], [-9.93, 6.34, 7.39], [-7.96, 4.15, 7.43], [-9.95, 2.36, 10.1], [-7.95, 4.27, 10.12], [-7.95, 0.23, 10.0], [-9.94, 6.12, 10.22], [-11.93, 4.28, 12.92], [-9.94, 6.17, 13.0], [-9.94, 2.16, 13.0], [-7.95, 0.04, 13.08], [-9.94, 6.25, 15.74], [-7.95, 0.12, 15.82], [-7.95, 4.13, 15.82], [-9.94, 2.01, 15.9], [-11.93, 0.21, 18.56], [-9.94, 2.1, 18.64], [-9.94, 6.1, 18.64], [-7.95, 3.98, 18.72], [-9.94, 2.18, 21.39], [-7.95, 4.07, 21.47], [-7.95, 0.06, 21.47], [-9.94, 5.96, 21.55], [-0.07, 4.11, 24.19], [-9.83, 6.02, 24.31], [-9.9, 2.02, 24.34], [-7.94, 7.85, 24.36], [-9.95, 5.91, 26.99], [-0.2, 0.13, 26.78], [-0.12, 3.86, 26.85], [-10.14, 1.79, 27.08], [-6.84, 5.86, 52.48], [-7.96, 3.86, 53.27], [-9.39, 3.86, 51.03], [-5.08, 5.86, 50.82], [-6.47, 5.87, 48.77], [-7.88, 3.86, 48.84], [-9.42, 3.86, 46.73], [-5.1, 5.86, 46.73], [-6.45, 5.88, 44.66], [-7.84, 3.88, 44.66], [-9.42, 3.86, 42.58], [-5.1, 5.86, 42.58], [-6.45, 5.88, 40.51], [-7.84, 3.88, 40.51], [-9.42, 3.86, 38.43], [-5.1, 5.86, 38.43], [-6.45, 5.88, 36.36], [-7.84, 3.88, 36.36], [-9.5, 3.87, 34.33], [-5.02, 5.89, 34.37], [-6.47, 5.93, 32.43], [-7.82, 3.88, 32.33], [-9.79, 3.88, 30.66], [-5.4, 5.77, 30.28], [-0.88, 5.86, 52.48], [-2.0, 3.86, 53.27], [-3.43, 3.86, 51.03], [-11.05, 5.86, 50.82], [-0.5, 5.87, 48.77], [-1.91, 3.86, 48.84], [-3.46, 3.86, 46.73], [-11.06, 5.86, 46.73], [-0.48, 5.88, 44.66], [-1.88, 3.88, 44.66], [-3.46, 3.86, 42.58], [-11.06, 5.86, 42.58], [-0.48, 5.88, 40.51], [-1.88, 3.88, 40.51], [-3.46, 3.86, 38.43], [-11.06, 5.86, 38.43], [-0.48, 5.88, 36.36], [-1.88, 3.88, 36.36], [-3.38, 3.87, 34.24], [-11.1, 5.91, 34.28], [-0.39, 6.05, 32.12], [-1.65, 3.88, 32.17], [-3.75, 3.92, 30.74], [-11.02, 6.04, 30.03], [-6.84, 1.85, 52.48], [-7.96, 7.86, 53.27], [-9.39, 7.87, 51.03], [-5.08, 1.86, 50.82], [-6.47, 1.86, 48.77], [-7.88, 7.87, 48.84], [-9.42, 7.87, 46.73], [-5.1, 1.86, 46.73], [-6.45, 1.87, 44.66], [-7.84, 7.89, 44.66], [-9.42, 7.87, 42.58], [-5.1, 1.86, 42.58], [-6.45, 1.87, 40.51], [-7.84, 7.89, 40.51], [-9.42, 7.87, 38.43], [-5.1, 1.86, 38.43], [-6.45, 1.87, 36.36], [-7.84, 7.89, 36.36], [-9.42, 7.88, 34.26], [-5.03, 1.85, 34.36], [-6.46, 1.83, 32.39], [-7.88, 7.89, 32.15], [-8.99, 7.86, 29.72], [-5.31, 1.98, 30.28], [-0.88, 1.85, 52.48], [-2.0, 7.86, 53.27], [-3.43, 7.87, 51.03], [-11.05, 1.86, 50.82], [-0.5, 1.86, 48.77], [-1.91, 7.87, 48.84], [-3.46, 7.87, 46.73], [-11.06, 1.86, 46.73], [-0.48, 1.87, 44.66], [-1.88, 7.89, 44.66], [-3.46, 7.87, 42.58], [-11.06, 1.86, 42.58], [-0.48, 1.87, 40.51], [-1.88, 7.89, 40.51], [-3.46, 7.87, 38.43], [-11.06, 1.86, 38.43], [-0.48, 1.87, 36.36], [-1.88, 7.89, 36.36], [-3.35, 7.88, 34.15], [-11.11, 1.84, 34.29], [-0.42, 1.71, 32.15], [-2.02, 7.88, 31.85], [-3.99, 7.84, 29.7], [-11.01, 1.71, 30.09]], "largest_force_eV_per_A": 0.041}, "run_times": ["structure search with the learned potential PET-MAD and D3 (192 atoms): 486 s on 16 vCPUs (AMD EPYC).", "r²SCAN+rVV10 potentials and edges of a bulk crystal in our DFT code, 2 runs (4 atoms): 5 to 6 s each on 16 vCPUs (AMD EPYC).", "HSE06 band edges of a bulk crystal in our DFT code, 2 runs (4 atoms): 5 to 7 s each on 16 vCPUs (AMD EPYC).", "r²SCAN+rVV10 relaxation of a slab in our DFT code, 5 runs (96 to 192 atoms): 142 to 1,070 s each on 16 vCPUs (AMD EPYC).", "r²SCAN+rVV10 single point of a slab in our DFT code, 5 runs (96 to 192 atoms): 90 to 736 s each on 16 vCPUs (AMD EPYC, Intel Xeon)."]}